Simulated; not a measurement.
{"film": "amorphous In–Zn oxide (In:Zn = 1:2)", "defect": "a doubly ionised oxygen vacancy", "series": "Oxygen vacancies in whole cells of amorphous In–Ga–Zn oxides, from film to film", "method": "Plane-wave PAW DFT in our DFT code, at the one k-point (¼, ¼, ¼) and at the film's own fixed lattice. r²SCAN found the structures, with the middle of a smooth cutoff at 330 eV in the searches and then at 540 eV. HSE06, DD-PBE0 and HISS are single points at those structures, at 510 eV. DD-PBE0 has 1/ε∞ = 0.249 of exact exchange, by the film's calculated ε∞, and HISS is a double range-separated hybrid. An even number of electrons was relaxed without spin, and then tested for a lower magnetic state in r²SCAN, but not in the hybrids. \"HSE06, relaxed\" has each structure converged again in HSE06. The search alone was at the k-point (½, ½, ½). A site is named by the metals about its O in the perfect film. A vacancy's site is the O's place that is left over when all O are matched to those by the least movement. The vacancy was relaxed at every O, and again with each near O halfway into it. Further starts came from a learned potential, which relaxed nine hard shakes at every O, and annealed the 16 lowest sites for 16 ps at up to 900 K. The neutral vacancy was relaxed at every O and about the lowest ionised forms, with metals drawn together, but had no anneal of its own, which may raise the level. A neutral form counts only if it keeps its electrons, though one that gives them to the conduction band may lie lower. A minimum or a hop wasn't kept if its atoms that move over 0.5 Å (16 or more, for a neutral form) form a chain across the cell, and so join their own images. A glass can relax for good when it's disturbed. So at low or limiting minima the defect was undone and the film relaxed, and any gain of over 0.05 eV was added back there, and at each minimum that is nearer to that film than to the first. That test can miss a gain, so a low site may still owe some of its depth to one. It can also find a gain that a form hadn't taken, which puts that form too high. A vacancy's O was put back in its own place and in other holes, 24 of them for the lowest sites. Hops between those minima were then tried in rounds, the likeliest to carry the flow first, by nudged elastic bands, and each saddle was converged and relaxed down both sides. It gets the lesser of their gains, and lies no lower than either. A converged elastic band also joins its own ends, at its top, and a low one that failed to was run longer, with twice the images. A band can step over a narrow saddle or a gain, or pass through a minimum or a hop that spans the cell, and so may join its ends too low. A minimum's chain across the cell was counted from the first film. But once the search had ended, up to two refused minima of charge +2 were tested further, if they lay over 0.05 eV under the lowest and had no chain as counted from a film that had relaxed for good. Each was kept if it stayed that low after more tests for a gain, and also after allowing for its change against plain vacancies in a cell four times as large. A gain that those tests found was also added back at any kept minimum that is nearer to its film than to every earlier one. The long-range barrier is the top of the lowest way that was found from a site to its own periodic image, over the cell's lowest site, without the zero-point energy. The diffusivity D is that of one defect in equilibrium on the whole periodic network, as the mean of three axes. The search aims at the lowest way in any direction, so D is often that of one channel, which repeats from cell to cell. Rates are from harmonic transition-state theory with quantum modes and no thermal expansion, times Skodje and Truhlar's tunnelling factor for a parabolic barrier. A prefactor is one saddle's rate divided by exp(−barrier/kT), so it includes the zero-point energy, which the barrier leaves out. Every method's rate has r²SCAN's prefactor, in which any other mode within 15 cm⁻¹ of zero counts as 15. The modes are the whole cell's, at the search's settings. A site's share of the time includes its vibrations' free energy, and a rate from the lowest site counts only for that site's share. Only the sites and saddles that matter most were converged at 540 eV, and have their own hybrids and modes. The rest keep the search's energies, moved as those moved on average, though a hybrid can reorder them by a few tenths of an eV. A linear fit of ours, of the hybrids' energies to interatomic distances, then picked any further minima of charge +2 that a hybrid might put under the lowest, and up to three of those were converged too. One was passed over if it lay in another relaxed film, or if its own or a neighbour's undoing showed a gain in r²SCAN, or by that fit one of over half its depth in a hybrid. No value is the fit's. It also picked saddles to converge, where their assumed heights made a hybrid's way across seem too low or too high. A step's free energy is never taken as lower than that of either end. Where unconverged minima more than halved D in that way, the weightiest were converged too. A missed hop would make D too low, and a missed deeper site too high. A real film also has rarer and deeper sites than one cell, and other defects that trap, so fewer defects should move more slowly there. A formation energy has the Fermi level at the same method's conduction edge, with the atoms at rest, counts O from ½O₂ and H from ½H₂, and has Kumagai and Oba's correction for a charge's images, as the mean over the cell's converged structures at that charge. The level is the Fermi level at which the lowest forms that were found at the two charges tie, wherever they lie in the cell. It's counted from that edge, so one in the gap is negative. D is the vacancy's, as the net flow of O that it carries, and not a tracer's. D at the edge is for the Fermi level at the conduction edge, if the ionised vacancy freely becomes the cell's lowest neutral one, which is assumed not to move. That one's hops would raise it, and a lower neutral form would lower it. It leaves out the charge +1, and the change in vibrations between those two. In, Ga and Zn count as bonded to O within 2.65, 2.35 and 2.5 Å, and to H within 2.45, 2.2 and 2.25. A bond to O is broken or made if it passes that by 0.15 Å on both sides.", "film's_making": "The film is modelled by 7 cubic, periodic and stoichiometric cells of 156 atoms, with no surface and no hydrogen of their own. A learned potential cooled each from a melt, at 10 K/ps from 1,900 to 700 K, at no pressure. 1 more of this film's cells was dropped for beginning to crystallise. r²SCAN relaxed the cells to zero pressure, though a cube keeps a shear stress of about 1 GPa, and aged them: it put a vacancy (neutral, and +2) or a proton at each O, or a hydride beside each metal atom, relaxed, undid that and relaxed again, and kept any form that was over 0.04 eV lower with no O–O or metal–metal bond. A wider search can still find lower ones. A sputtered or ALD film isn't made so, and its structure may differ.", "known_errors": "An ionised vacancy's change fills much of so small a cell, so one cell's figures are rough. In six cells of different compositions, r²SCAN's search went on with more starts at every O, about 65% more hops and a longer anneal at 1,000 K. That found a lower way across in three, by 0.10 to 0.32 eV, and moved the barrier by 0.13 eV (root mean square; 9%) and D at 300 °C by 0.9 of a decade. In 12 cells the lowest site and the two weightiest saddles were converged again in a cell eight times as large, in r²SCAN at the lower cutoff and with no new search. The heights of 19 saddles moved by 0.27 eV (root mean square; 19% of the mean barrier), and by up to 0.8, while 5 didn't converge. None of those cells was of lowered density. A minimum that is nearer to several relaxed films than to the first takes the greatest of their gains, which may be too much. At the search's own sites every method takes r²SCAN's gain, which the lowest has in about a third of the cells. Some of a site's depth in a hybrid may be a gain of the film's that r²SCAN lacks. The remaining tests were of single hops in such films. At the full cutoff and with opposite finite differences, 12 hops' r²SCAN prefactors moved by 0.08 of a decade (root mean square; 20%), but the harmonic approximation itself wasn't tested. At the same structures, 31 r²SCAN barriers differed in VASP by 0.05 eV (root mean square; 6%). Against the RPA at the same structures, 36 barriers of defects with H were on average 12% lower in r²SCAN, and 7 to 8% in HSE06 and DD-PBE0, while HISS's scattered by 12%. For 24 of bare vacancies, the root mean square difference was 5% in HSE06 and DD-PBE0, 10% in r²SCAN and 14% in HISS.", "lab_check": "We found no measured barrier or rate that is known to be this defect's, so these values are unchecked. Models of films' anneals and transistors' drift that were built on like calculations have missed their tests against measurements.", "cell": {"name": "cell 4", "atoms": "In24 Zn48 O84", "side_Å": 12.48, "film's_density_g/cm³": 6.17, "defects_per_cm³": "5e+20"}, "search": "607 relaxations and 630 tried hops gave 557 minima and 336 saddles that were kept. Of those, 9 sites and 10 tops were converged at 540 eV and kept, which in r²SCAN at 300 °C have 91% of the defect's time and 98% of the resistance. The main ones are given.", "lowest_sites": [{"site": "O 153 (InZn3)", "film's_change": {"furthest_move": "O by 1.46 Å", "move_over_0.5_Å": "2 O and 4 Zn", "bonds_broken": "1 In–O and 2 Zn–O", "bonds_made": "4 Zn–O"}, "over_the_lowest_eV": {"r²SCAN": 0.0, "HSE06": 0.0, "DD-PBE0": 0.0, "HISS": 0.02, "HSE06, relaxed": 0.0}, "share_of_the_defect's_time_in_r²SCAN": {"100 °C": "14%", "400 °C": "6%"}}, {"site": "O 149 (In2Zn2)", "film's_change": {"furthest_move": "O by 1.42 Å", "move_over_0.5_Å": "2 O and 6 Zn", "bonds_broken": "4 Zn–O", "bonds_made": "4 Zn–O"}, "over_the_lowest_eV": {"r²SCAN": 0.0, "HSE06": 0.02, "DD-PBE0": 0.02, "HISS": 0.08, "HSE06, relaxed": 0.02}, "share_of_the_defect's_time_in_r²SCAN": {"100 °C": "8%", "400 °C": "4%"}}, {"site": "O 153 (InZn3)", "film's_change": {"furthest_move": "O by 1.45 Å", "move_over_0.5_Å": "3 O and 5 Zn", "bonds_broken": "2 In–O and 2 Zn–O", "bonds_made": "1 In–O and 4 Zn–O"}, "over_the_lowest_eV": {"r²SCAN": 0.05, "HSE06": 0.03, "DD-PBE0": 0.03, "HISS": 0.0, "HSE06, relaxed": 0.03}, "share_of_the_defect's_time_in_r²SCAN": {"100 °C": "2%", "400 °C": "2%"}}, {"site": "O 149 (In2Zn2)", "film's_change": {"furthest_move": "O by 1.37 Å", "move_over_0.5_Å": "7 O, 5 Zn and 1 In", "bonds_broken": "4 In–O and 3 Zn–O", "bonds_made": "2 In–O and 5 Zn–O"}, "over_the_lowest_eV": {"r²SCAN": 0.08, "HSE06": 0.21, "DD-PBE0": 0.21, "HISS": 0.4, "HSE06, relaxed": 0.22}, "share_of_the_defect's_time_in_r²SCAN": {"100 °C": "24%", "400 °C": "25%"}}, {"site": "O 153 (InZn3)", "film's_change": {"furthest_move": "O by 1.35 Å", "move_over_0.5_Å": "6 O, 6 Zn and 1 In", "bonds_broken": "4 In–O and 5 Zn–O", "bonds_made": "4 In–O and 7 Zn–O"}, "over_the_lowest_eV": {"r²SCAN": 0.1, "HSE06": 0.23, "DD-PBE0": 0.23, "HISS": 0.42, "HSE06, relaxed": 0.24}, "share_of_the_defect's_time_in_r²SCAN": {"100 °C": "39%", "400 °C": "43%"}}], "lowest_way_across_in_r²SCAN": {"steps": 11, "sites": "O 107 (InZn2), O 131 (InZn2), O 109 (InZn2), O 148 (InZn3), O 137 (InZn3), O 102 (Zn5), O 87 (In2Zn2), O 107 (InZn2)"}, "limiting_steps": [{"step": "the film rearranges about the defect", "top": "a saddle", "sites": ["InZn2"], "O_moves_Å": 1.13, "film's_change": {"furthest_move": "O by 1.13 Å", "move_over_0.5_Å": "3 O and 2 Zn", "bonds_broken": "1 In–O and 2 Zn–O", "bonds_made": "1 In–O and 1 Zn–O"}, "moving_O's_metals": "Zn at 1.89 Å (4 O), Zn at 1.90 Å (4 O), In at 2.13 Å (6 O)", "atoms_within_3.5_Å_of_the_moving_O_xyz": "O 0.00 0.00 0.00; Zn -1.24 1.37 0.40; Zn -0.93 -1.48 -0.75; In 1.99 -0.52 -0.58; O 0.86 -2.12 -1.52; Zn 0.37 1.66 -2.18; O 2.51 1.25 0.61; O -1.44 -2.25 1.12; O -0.40 2.79 -0.76; In -0.73 -1.06 2.63; O 1.57 0.31 -2.55; O -1.36 1.39 2.30; O -2.73 1.05 -0.89; O 2.47 -1.51 1.20; In 1.53 3.11 0.08", "imaginary_wavenumber_cm⁻¹": 119, "over_the_lowest_site_eV": {"r²SCAN": 1.13, "HSE06": 1.28, "DD-PBE0": 1.29, "HISS": 1.52, "HSE06, relaxed": 1.3}, "prefactor_from_r²SCAN's_lowest_site_THz": {"100 °C": 47.0, "200 °C": 40.0, "300 °C": 37.0, "400 °C": 35.0}, "share_of_the_network's_resistance_in_r²SCAN": {"100 °C": "56%", "400 °C": "50%"}}, {"step": "the film rearranges about the defect", "top": "a saddle", "sites": ["In2Zn2", "InZn2"], "O_moves_Å": 1.48, "film's_change": {"furthest_move": "O by 1.48 Å", "move_over_0.5_Å": "5 O", "bonds_broken": "4 Zn–O", "bonds_made": "1 In–O and 4 Zn–O"}, "moving_O's_metals": "Zn at 2.07 Å (4 O), In at 2.09 Å (5 O), Zn at 2.26 Å (4 O), Zn at 2.28 Å (5 O), In at 2.51 Å (5 O)", "atoms_within_3.5_Å_of_the_moving_O_xyz": "O 0.00 0.00 0.00; Zn 1.87 -0.64 0.62; In -2.07 0.27 -0.02; Zn 0.60 1.48 -1.61; Zn -0.45 -2.21 0.32; In -0.02 0.87 2.35; O 1.97 0.87 1.82; O -2.10 -1.74 -0.91; O -1.75 1.71 1.53; O 0.89 2.81 -0.26; O 1.21 -2.30 1.47; O 0.33 -2.89 -1.32; O 2.98 -1.18 -0.77", "imaginary_wavenumber_cm⁻¹": 88, "over_the_lowest_site_eV": {"r²SCAN": 1.08, "HSE06": 1.1, "DD-PBE0": 1.1, "HISS": 1.13, "HSE06, relaxed": 1.1}, "prefactor_from_r²SCAN's_lowest_site_THz": {"100 °C": 3.3, "200 °C": 3.5, "300 °C": 3.6, "400 °C": 3.6}, "share_of_the_network's_resistance_in_r²SCAN": {"100 °C": "20%", "400 °C": "17%"}, "sets_the_barrier_in": ["r²SCAN", "HSE06", "DD-PBE0", "HISS", "HSE06, relaxed"]}, {"step": "the film rearranges about the defect", "top": "a saddle", "sites": ["Zn5", "In2Zn2"], "O_moves_Å": 1.11, "film's_change": {"furthest_move": "O by 1.17 Å", "move_over_0.5_Å": "2 O", "bonds_broken": "3 In–O", "bonds_made": "1 In–O and 1 Zn–O"}, "moving_O's_metals": "Zn at 1.93 Å (4 O), Zn at 1.98 Å (5 O), Zn at 1.98 Å (4 O)", "atoms_within_3.5_Å_of_the_moving_O_xyz": "O 0.00 0.00 0.00; Zn 0.54 1.61 0.91; Zn -1.96 0.04 0.23; Zn 1.15 -0.86 -1.37; In 0.13 -2.53 0.87; O -1.85 -1.95 0.29; O 2.24 1.90 -0.20; O 1.23 0.58 -2.71; O -0.51 1.51 2.62; O 0.35 -2.76 -1.38; O -2.34 2.14 0.13; O 0.27 -1.57 2.79; O 2.97 -1.16 -0.74; In -0.77 1.10 -3.09; Zn 3.37 0.49 0.30; Zn -1.63 -2.55 -1.59", "imaginary_wavenumber_cm⁻¹": 62, "over_the_lowest_site_eV": {"r²SCAN": 1.03, "HSE06": 1.07, "DD-PBE0": 1.07, "HISS": 1.04, "HSE06, relaxed": 1.06}, "prefactor_from_r²SCAN's_lowest_site_THz": {"100 °C": 0.68, "200 °C": 0.77, "300 °C": 0.82, "400 °C": 0.85}, "share_of_the_network's_resistance_in_r²SCAN": {"100 °C": "17%", "400 °C": "9%"}}], "long-range_barrier_eV": {"r²SCAN": 1.08, "HSE06": 1.1, "DD-PBE0": 1.1, "HISS": 1.13, "HSE06, relaxed": 1.1}, "its_range_across_methods": {"eV": 0.05, "percent_of_their_mean": 4}, "that_barrier_plus_the_lowest_site's_formation_energy_eV": {"r²SCAN": 2.43, "HSE06": 2.48, "DD-PBE0": 3.1, "HISS": 3.39, "HSE06, relaxed": 2.54}, "plainly_relaxed_vacancies_over_the_lowest_site_in_r²SCAN_eV": {"least": 0.06, "median": 1.37}, "level_(+2/0)_between_the_lowest_forms,_from_the_conduction_edge_eV": {"r²SCAN": 0.69, "HSE06": 0.54, "DD-PBE0": 0.24, "HISS": 0.29, "HSE06, relaxed": 0.53}, "diffusivity": {"100 °C": {"log10_of_D_in_cm²/s": {"r²SCAN": -16.5, "HSE06": -16.7, "DD-PBE0": -16.8, "HISS": -17.3, "HSE06, relaxed": -16.8}, "range_in_decades": 0.8, "log10_of_D_at_the_edge": "the same"}, "200 °C": {"log10_of_D_in_cm²/s": {"r²SCAN": -13.5, "HSE06": -13.7, "DD-PBE0": -13.7, "HISS": -14.2, "HSE06, relaxed": -13.7}, "range_in_decades": 0.7, "log10_of_D_at_the_edge": "the same"}, "300 °C": {"log10_of_D_in_cm²/s": {"r²SCAN": -11.6, "HSE06": -11.8, "DD-PBE0": -11.8, "HISS": -12.3, "HSE06, relaxed": -11.8}, "range_in_decades": 0.6, "log10_of_D_at_the_edge": "the same"}, "400 °C": {"log10_of_D_in_cm²/s": {"r²SCAN": -10.3, "HSE06": -10.5, "DD-PBE0": -10.5, "HISS": -10.9, "HSE06, relaxed": -10.5}, "range_in_decades": 0.6, "log10_of_D_at_the_edge": "the same"}}, "Arrhenius_fit_of_D": {"activation_energy_eV": {"r²SCAN": 1.04, "HSE06": 1.04, "DD-PBE0": 1.04, "HISS": 1.06, "HSE06, relaxed": 1.04}, "log10_of_D0_in_cm²/s": {"r²SCAN": -2.5, "HSE06": -2.7, "DD-PBE0": -2.7, "HISS": -2.9, "HSE06, relaxed": -2.7}}, "notes": ["The defect was undone at 38 minima of charge +2, and the film gained under 0.05 eV at each.", "At 1 of these sites and saddles the modes failed, or didn't suit a minimum or a saddle, so the others' stand in."], "run_times": ["rough r²SCAN relaxations of a search, in our DFT code, 145 runs (156 atoms): 8 to 39 s each on one H200.", "rough r²SCAN searches for saddles, from guesses or nudged elastic bands, with their descents, in our DFT code, 210 runs (155 atoms): 26 to 173 s each on one H200.", "rough r²SCAN nudged elastic bands with twice the images, and their saddles and descents, in our DFT code (155 atoms): 30 s on one H200.", "r²SCAN relaxation and single point, in our DFT code, 8 runs (155 atoms): 11 to 12 s each on one H200.", "single points in HSE06, DD-PBE0, HISS, with the search for lower states, in our DFT code, 14 runs (155 atoms): 33 to 41 s each on one H200.", "HSE06 relaxation and single point, in our DFT code, 9 runs (155 atoms): 17 to 23 s each on one H200.", "the whole cell's rough r²SCAN force constants, by finite differences, in our DFT code, 15 runs (155 atoms): 91 to 161 s each on one H200.", "r²SCAN relaxation and single point, in our DFT code (155 atoms): 14 s on one H100.", "single points in HSE06, DD-PBE0, HISS, with the search for lower states, in our DFT code, 5 runs (155 atoms): 41 to 57 s each on one H100.", "r²SCAN saddle search and single point, in our DFT code, 6 runs (155 atoms): 12 to 19 s each on one H200.", "HSE06 saddle search and single point, in our DFT code, 6 runs (155 atoms): 21 to 25 s each on one H200.", "the molecule O₂ in each method, in our DFT code (2 atoms): 65 s on one H200.", "r²SCAN saddle search and single point, in our DFT code, 4 runs (155 atoms): 164 to 260 s each on 8 vCPUs (AMD EPYC, Intel Xeon).", "HSE06 saddle search and single point, in our DFT code, 4 runs (155 atoms): 26 to 33 s each on one H100.", "the whole cell's rough r²SCAN force constants, by finite differences, in our DFT code, 4 runs (155 atoms): 111 to 134 s each on one H100."]}